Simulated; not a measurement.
{"material": "Fm-3m K₂S(111) on Fm-3m MnS(100)", "family": "junctions of semiconductors and insulators", "design": {"substrate": "MnS", "film": "K2S", "fit": 1}, "method": "One abrupt interface between two stoichiometric slabs in vacuum, at 0 K, with the film strained to the substrate. Indices are on the axes of each space group's standard setting. Each crystal was relaxed beforehand in r²SCAN+rVV10 in VASP. The learned potential PET-MAD ranked its faces and endings, and with D3 chose the arrangement, and but for magnetic metals and some other magnets set the film's thinning and inner displacements and each slab's far face, which DFT holds as they are. r²SCAN+rVV10 in our DFT code (PAW, 480 eV, dipole correction) relaxed up to 6 Å on each side of the interface, and the same atoms of each slab alone, for up to three pairs of endings. The values are those of the pair with the highest work of separation less the cost of its two cuts, which is the potential's less what the bare slabs gain in DFT. Band edges are those of the unstrained bulk crystals in HSE06, plus any spin–orbit shift from r²SCAN in VASP, lined up by the atoms' potentials in each slab's middle, and followed to the interface along any field there.", "check_against_measurements": {"summary": "The valence offsets were compared with published measurements on 103 pairs, whatever face was measured, and the conduction offsets on 40, many of them derived from measured gaps. They were 0.91 and 0.93 eV off (root mean square). Half of the valence offsets were within 0.38 eV, but 19 missed by over 1 eV, and the worst by 3.9 eV. Sorted afterwards, those with a face that is said to be made neutral by a partly filled plane, or with a warning of a field, did no better than predicting no change, and those with a gap of over 6 eV were about 1.2 eV off. The work and the dipole are unchecked. About a fifth of the library was added after this comparison: most of its magnets, ordered alloys and semimetals, every crystal of over 24 atoms, and those with Pr, Nd or a noble gas.", "properties": {"valence offset": {"bar": "missed, with a mean error in a change of 0.92 eV, against a bar of 0.35 and 1.76 for predicting no change", "least_change_taken_as_resolved": "0.95 eV"}, "conduction offset": {"bar": "missed, with a mean error in a change of 0.70 eV, against a bar of 0.35 and 1.42 for predicting no change", "least_change_taken_as_resolved": "0.95 eV"}}}, "known_limit": "Our DFT code often warns that a k-mesh, which is shifted off Γ, lacks the crystal's symmetry. For 107 bulk crystals with that warning, the HSE06 gaps were within 0.1 eV of VASP's. Its effect on the slabs is untested.", "warnings": ["HSE06 can miss a magnet's gap by over 1 eV. It makes those of iron(III)'s and chromium(III)'s oxides too wide, and those of manganese(II)'s compounds too narrow.", "Nothing tests how far the two crystals would react in time, or whether this interface could be grown. Other faces, endings or oxygen contents can give very different values."], "substrate": {"formula": "MnS", "space_group": "Fm-3m", "lattice_lengths_A": [5.145, 5.145, 5.145], "face": "(100)", "cells_in_the_ending": 1, "outer_planes_before_relaxing": "Mn₂S₂, Mn₂S₂ at 2.6 Å", "on_the_relaxed_bare_face": "each element's outermost atom lies at a depth of 0.0 Å for S and 0.2 Å for Mn", "space_group_note": "The group is that without the spins. The cell was relaxed in a magnetic order of lower symmetry.", "hse06_gap_eV": 2.82, "r2scan_rvv10_gap_without_spin_orbit_coupling_eV": 1.64, "spin_orbit_coupling_included": false, "bare_ionisation_energy_eV": 5.32, "bare_electron_affinity_eV": 2.5}, "film": {"formula": "K2S", "space_group": "Fm-3m", "lattice_lengths_A": [7.365, 7.365, 7.365], "face": "(111)", "cells_in_the_ending": 1, "outer_planes_before_relaxing": "K, S at 1.1 Å, K at 2.1 Å", "on_the_relaxed_bare_face": "each element's outermost atom lies at a depth of 0.0 Å for K and 1.2 Å for S", "note": "The lattice lengths are the unstrained crystal's, and the bare levels the strained film's.", "hse06_gap_eV": 3.36, "r2scan_rvv10_gap_without_spin_orbit_coupling_eV": 2.68, "spin_orbit_coupling_included": false, "bare_ionisation_energy_eV": 3.47, "bare_electron_affinity_eV": 0.11}, "fit": "6 cells of K₂S(111) on 5 of MnS(100), with [10-1] along [010], in 132.4 Å² and 230 atoms; the film is strained by −1.2% and −5.0% in the plane and +3.0% along its normal", "values": {"valence_offset_eV": 1.22, "conduction_offset_eV": 1.76, "work_of_separation_J_per_m2": 0.23, "shortest_distance_across_A": 3.41, "interface_dipole_eV": -0.63, "alignment": "staggered (type II), with the lower conduction edge in MnS and the higher valence edge in K₂S"}, "standard_errors": {}, "definitions": {"valence_offset_eV": "The film's valence edge less the substrate's.", "conduction_offset_eV": "The film's conduction edge less the substrate's.", "work_of_separation_J_per_m2": "The energy to part the interface into two relaxed slabs, with the film still strained.", "shortest_distance_across_A": "The shortest distance between an atom of the substrate and one of the film.", "interface_dipole_eV": "How far joining raises the film's levels against the substrate's, from where a common vacuum level puts them."}, "search": ["the learned potential PET-MAD, with D3's dispersion, relaxed 32 placings, and has a work of separation of 0.34 J/m² for this one", "MnS ends, before relaxing and in one cell of its face, in Mn₂S₂, Mn₂S₂ at 2.6 Å", "K₂S ends, before relaxing and in one cell of its face, in K, S at 1.1 Å, K at 2.1 Å", "the potential has no spin, and was given Mg in place of Mn"], "other_endings": [], "bonding": "shortest distance across 3.41 Å (K–S, the film's atom first); contacts within 1.17 times their covalent radii and 0.7 Å of both atoms' shortest: K–S 4.5 per nm² at 3.41–3.58 Å, K–Mn 6.0 per nm² at 3.66–3.88 Å", "magnetism": ["bulk MnS is antiferromagnetic, with 4.3 µB on Mn, which came lowest from 3 collinear starts in VASP's r²SCAN before it was relaxed, by 76 meV for each magnetic atom; longer and non-collinear orders weren't tried, and the real crystal's may differ", "in our DFT code's spheres, which differ from VASP's, its magnetic atoms nearest the interface have 4.2 to 4.3 µB on Mn, against 4.3 µB on Mn at the bare face; inside the slab they have 4.3 µB on Mn", "MnS's cells are counted as magnetic ones, and its slab's moments needn't cancel", "with spins started as in the bulk, the joined cell has 0.0 µB, and its parts 0.0"], "moments_of_the_structures_atoms_bohr_magnetons": [4.29, 0.03, -4.29, -0.03, 4.3, -0.01, -4.3, 0.01, 4.29, 0.0, -4.29, -0.0, 4.28, -0.0, -4.28, 0.0, 4.28, -0.0, -4.29, 0.0, 4.29, 0.01, -4.29, -0.01, 4.25, -0.02, -4.24, 0.02, 4.29, 0.03, -4.29, -0.03, 4.3, -0.01, -4.3, 0.01, 4.29, 0.0, -4.28, -0.0, 4.28, -0.0, -4.28, -0.0, 4.29, -0.0, -4.28, 0.0, 4.29, 0.01, -4.29, -0.01, 4.24, -0.02, -4.27, 0.02, 4.29, 0.03, -4.29, -0.03, 4.3, -0.01, -4.3, 0.01, 4.29, 0.0, -4.29, -0.0, 4.28, 0.0, -4.28, -0.0, 4.28, -0.0, -4.29, 0.0, 4.3, 0.01, -4.29, -0.01, 4.27, -0.02, -4.25, 0.02, 4.29, 0.03, -4.29, -0.03, 4.3, -0.01, -4.3, 0.01, 4.29, 0.0, -4.29, -0.0, 4.28, 0.0, -4.28, -0.0, 4.29, -0.0, -4.28, 0.0, 4.29, 0.01, -4.3, -0.01, 4.25, -0.02, -4.28, 0.02, 4.29, 0.03, -4.29, -0.03, 4.3, -0.01, -4.3, 0.01, 4.29, 0.0, -4.29, -0.0, 4.28, 0.0, -4.28, 0.0, 4.28, -0.0, -4.28, 0.0, 4.29, 0.01, -4.29, -0.01, 4.28, -0.02, -4.25, 0.02, -0.0, 0.0, -0.0, 0.0, 0.0, -0.0, -0.0, 0.0, 0.0, -0.0, 0.0, -0.0, 0.0, 0.0, -0.0, -0.0, 0.0, -0.0, 0.0, 0.0, -0.0, -0.0, -0.0, -0.0, -0.0, -0.0, -0.0, 0.0, -0.0, -0.0, -0.0, 0.0, -0.0, 0.0, 0.0, -0.0, -0.0, -0.0, -0.0, -0.0, -0.0, -0.0, -0.0, -0.0, 0.0, -0.0, 0.0, -0.0, 0.0, 0.0, -0.0, -0.0, 0.0, -0.0, 0.0, -0.0, 0.0, -0.0, -0.0, 0.0, -0.0, 0.0, -0.0, 0.0, -0.0, -0.0, -0.0, 0.0, 0.0, 0.0, 0.0, 0.0, -0.0, 0.0, 0.0, -0.0, 0.0, -0.0, 0.0, 0.0, -0.0, -0.0, 0.0, 0.0, 0.0, 0.0, 0.0, 0.0, 0.0, -0.0], "structure": {"cell_A": [[-7.292, 7.261, 0.0], [-10.938, -7.261, 0.0], [0.0, 0.0, 51.84]], "symbols": "Mn S Mn S Mn S Mn S Mn S Mn S Mn S Mn S Mn S Mn S Mn S Mn S Mn S Mn S Mn S Mn S Mn S Mn S Mn S Mn S Mn S Mn S Mn S Mn S Mn S Mn S Mn S Mn S Mn S Mn S Mn S Mn S Mn S Mn S Mn S Mn S Mn S Mn S Mn S Mn S Mn S Mn S Mn S Mn S Mn S Mn S Mn S Mn S Mn S Mn S Mn S Mn S Mn S Mn S Mn S Mn S Mn S Mn S Mn S Mn S Mn S Mn S Mn S Mn S Mn S Mn S Mn S Mn S Mn S Mn S K S K K S K K S K K S K K S K K S K K S K K S K K S K K S K K S K K S K K S K K S K K S K K S K K S K K S K K S K K S K K S K K S K K S K K S K K S K K S K K S K K S K K S K K S K", "substrate_atoms": 140, "positions_from_the_learned_potential_A": [[-7.29, -3.69, 6.76], [-5.47, -1.88, 6.57], [-7.29, -0.06, 6.76], [-12.76, 1.75, 6.57], [-5.47, -1.88, 9.19], [-7.29, -0.06, 9.27], [-12.76, 1.75, 9.19], [-7.29, -3.69, 9.27], [-7.29, -0.06, 11.85], [-12.76, 1.75, 11.85], [-7.29, -3.69, 11.85], [-5.47, -1.88, 11.85], [-12.76, 1.77, 14.42], [-7.29, -3.68, 14.42], [-5.47, -1.86, 14.42], [-7.29, -0.05, 14.42], [-7.29, -3.66, 16.99], [-5.47, -1.85, 16.99], [-7.29, -0.03, 16.99], [-12.76, 1.78, 16.99], [-5.46, -1.86, 19.62], [-7.28, -0.03, 19.59], [-12.74, 1.77, 19.6], [-7.28, -3.68, 19.57], [-14.55, -0.03, 22.06], [-12.72, 1.76, 22.29], [-7.26, -3.71, 22.04], [-5.46, -1.86, 22.32], [-10.94, 3.57, 6.76], [-9.12, 5.38, 6.57], [-3.65, -0.06, 6.76], [-9.12, 1.75, 6.57], [-9.12, 5.38, 9.19], [-3.65, -0.06, 9.27], [-9.12, 1.75, 9.19], [-10.94, 3.57, 9.27], [-3.65, -0.06, 11.85], [-9.12, 1.75, 11.85], [-10.94, 3.57, 11.85], [-9.12, 5.38, 11.85], [-9.12, 1.77, 14.42], [-10.94, 3.58, 14.42], [-9.12, 5.4, 14.42], [-3.65, -0.05, 14.42], [-10.94, 3.6, 16.99], [-9.12, 5.41, 16.99], [-3.65, -0.03, 16.99], [-9.12, 1.78, 16.99], [-9.13, 5.43, 19.6], [-3.65, -0.02, 19.58], [-9.11, 1.78, 19.62], [-10.93, 3.6, 19.59], [-10.9, -0.08, 22.04], [-9.11, 1.77, 22.32], [-10.92, 3.59, 22.08], [-9.14, 5.44, 22.31], [-7.29, 3.57, 6.76], [-5.47, 5.38, 6.57], [-7.29, 7.2, 6.76], [-5.47, 1.75, 6.57], [-5.47, 5.38, 9.19], [-7.29, 7.2, 9.27], [-5.47, 1.75, 9.19], [-7.29, 3.57, 9.27], [-7.29, 7.2, 11.85], [-5.47, 1.75, 11.85], [-7.29, 3.57, 11.85], [-5.47, 5.38, 11.85], [-5.47, 1.77, 14.42], [-7.29, 3.58, 14.42], [-5.47, 5.4, 14.42], [-7.29, 7.21, 14.42], [-7.29, 3.6, 16.99], [-5.47, 5.41, 16.99], [-7.29, 7.23, 16.99], [-5.47, 1.78, 16.99], [-5.48, 5.43, 19.62], [-7.3, 7.24, 19.6], [-5.48, 1.79, 19.6], [-7.3, 3.61, 19.58], [-7.28, -0.04, 22.08], [-5.5, 1.8, 22.31], [-7.33, 3.63, 22.05], [-5.49, 5.45, 22.32], [-3.65, 3.57, 6.76], [-12.76, -1.88, 6.57], [-14.59, -0.06, 6.76], [-1.82, 1.75, 6.57], [-12.76, -1.88, 9.19], [-14.58, -0.06, 9.27], [-1.82, 1.75, 9.19], [-3.65, 3.57, 9.27], [-14.58, -0.06, 11.85], [-1.82, 1.75, 11.85], [-3.65, 3.57, 11.85], [-12.76, -1.88, 11.85], [-1.82, 1.77, 14.42], [-3.65, 3.58, 14.42], [-12.76, -1.86, 14.42], [-14.58, -0.05, 14.42], [-3.65, 3.6, 16.99], [-12.76, -1.85, 16.99], [-14.58, -0.03, 16.99], [-1.82, 1.78, 16.99], [-12.76, -1.86, 19.61], [-14.58, -0.03, 19.59], [-1.83, 1.8, 19.62], [-3.66, 3.61, 19.6], [-3.68, 0.0, 22.05], [-1.85, 1.81, 22.32], [-3.69, 3.63, 22.09], [-12.75, -1.86, 22.34], [-10.94, -3.69, 6.76], [-9.12, -1.88, 6.57], [-10.94, -0.06, 6.76], [-9.12, -5.51, 6.57], [-9.12, -1.88, 9.19], [-10.94, -0.06, 9.27], [-9.12, -5.51, 9.19], [-10.94, -3.69, 9.27], [-10.94, -0.06, 11.85], [-9.12, -5.51, 11.85], [-10.94, -3.69, 11.85], [-9.12, -1.88, 11.85], [-9.12, -5.49, 14.42], [-10.94, -3.68, 14.42], [-9.12, -1.86, 14.42], [-10.94, -0.05, 14.42], [-10.94, -3.66, 16.99], [-9.12, -1.85, 16.99], [-10.94, -0.03, 16.99], [-9.12, -5.48, 16.99], [-9.09, -1.86, 19.6], [-10.93, -0.05, 19.58], [-9.12, -5.49, 19.61], [-10.93, -3.66, 19.59], [-0.04, 0.0, 22.09], [-9.1, -5.49, 22.34], [-10.91, -3.66, 22.06], [-9.08, -1.87, 22.29], [-12.68, -3.77, 45.27], [-9.86, -4.59, 44.11], [-14.33, 1.85, 42.96], [-9.82, -4.56, 40.87], [-14.29, 1.88, 39.76], [-12.69, -3.78, 38.63], [-14.27, 1.9, 36.51], [-12.67, -3.77, 35.38], [-9.86, -4.59, 34.25], [-12.65, -3.75, 32.13], [-9.84, -4.57, 31.0], [-14.32, 1.86, 29.8], [-9.81, -4.52, 27.7], [-0.88, 0.67, 26.66], [-12.67, -3.77, 25.42], [-7.81, -2.56, 45.27], [-12.29, 3.88, 44.11], [-9.47, 3.06, 42.96], [-12.25, 3.92, 40.87], [-9.43, 3.09, 39.76], [-7.83, -2.57, 38.63], [-9.41, 3.11, 36.51], [-7.81, -2.56, 35.38], [-12.29, 3.88, 34.25], [-7.79, -2.54, 32.13], [-12.27, 3.9, 31.0], [-9.45, 3.08, 29.8], [-12.25, 3.96, 27.7], [-14.3, 1.92, 26.65], [-7.86, -2.49, 25.42], [-2.95, -1.35, 45.27], [-7.43, 5.09, 44.11], [-4.61, 4.27, 42.96], [-7.39, 5.13, 40.87], [-4.57, 4.3, 39.76], [-2.97, -1.36, 38.63], [-4.55, 4.32, 36.51], [-2.95, -1.35, 35.38], [-7.43, 5.09, 34.25], [-2.93, -1.33, 32.13], [-7.41, 5.11, 31.0], [-4.58, 4.28, 29.8], [-7.35, 5.14, 27.71], [-9.43, 3.13, 26.65], [-2.92, -1.34, 25.43], [-16.32, -0.14, 45.27], [-13.5, -0.96, 44.11], [-10.69, -1.78, 42.96], [-13.46, -0.92, 40.87], [-10.65, -1.75, 39.76], [-16.34, -0.15, 38.63], [-10.62, -1.73, 36.51], [-16.32, -0.14, 35.38], [-13.5, -0.96, 34.25], [-16.3, -0.12, 32.13], [-13.48, -0.94, 31.0], [-10.67, -1.77, 29.8], [-13.46, -0.89, 27.7], [-4.53, 4.3, 26.65], [-16.31, -0.13, 25.42], [-11.46, 1.07, 45.27], [-8.64, 0.25, 44.11], [-5.83, -0.57, 42.96], [-8.6, 0.29, 40.87], [-5.79, -0.54, 39.76], [-11.48, 1.06, 38.63], [-5.76, -0.52, 36.51], [-11.46, 1.08, 35.38], [-8.64, 0.25, 34.25], [-11.43, 1.09, 32.13], [-8.62, 0.27, 31.0], [-5.81, -0.55, 29.8], [-8.61, 0.33, 27.7], [-10.65, -1.71, 26.65], [-11.5, 1.14, 25.42], [-6.6, 2.28, 45.27], [-3.78, 1.46, 44.11], [-0.97, 0.64, 42.96], [-3.74, 1.5, 40.87], [-0.92, 0.67, 39.76], [-6.62, 2.27, 38.63], [-0.9, 0.69, 36.51], [-6.6, 2.29, 35.38], [-3.78, 1.46, 34.25], [-6.57, 2.3, 32.13], [-3.76, 1.48, 31.0], [-0.94, 0.65, 29.81], [-3.7, 1.5, 27.71], [-5.79, -0.5, 26.65], [-6.57, 2.28, 25.44]], "relaxed_positions_A": [[-7.29, -3.69, 6.76], [-5.47, -1.88, 6.57], [-7.29, -0.06, 6.76], [-12.76, 1.75, 6.57], [-5.47, -1.88, 9.19], [-7.29, -0.06, 9.27], [-12.76, 1.75, 9.19], [-7.29, -3.69, 9.27], [-7.29, -0.06, 11.85], [-12.76, 1.75, 11.85], [-7.29, -3.69, 11.85], [-5.47, -1.88, 11.85], [-12.76, 1.77, 14.42], [-7.29, -3.68, 14.42], [-5.47, -1.86, 14.42], [-7.29, -0.05, 14.42], [-7.29, -3.66, 16.99], [-5.47, -1.85, 16.99], [-7.29, -0.03, 16.99], [-12.76, 1.78, 16.99], [-5.47, -1.88, 19.66], [-7.28, -0.05, 19.57], [-12.74, 1.75, 19.64], [-7.28, -3.69, 19.55], [-14.56, 0.01, 22.04], [-12.72, 1.77, 22.23], [-7.25, -3.68, 22.02], [-5.46, -1.85, 22.25], [-10.94, 3.57, 6.76], [-9.12, 5.38, 6.57], [-3.65, -0.06, 6.76], [-9.12, 1.75, 6.57], [-9.12, 5.38, 9.19], [-3.65, -0.06, 9.27], [-9.12, 1.75, 9.19], [-10.94, 3.57, 9.27], [-3.65, -0.06, 11.85], [-9.12, 1.75, 11.85], [-10.94, 3.57, 11.85], [-9.12, 5.38, 11.85], [-9.12, 1.77, 14.42], [-10.94, 3.58, 14.42], [-9.12, 5.4, 14.42], [-3.65, -0.05, 14.42], [-10.94, 3.6, 16.99], [-9.12, 5.41, 16.99], [-3.65, -0.03, 16.99], [-9.12, 1.78, 16.99], [-9.12, 5.4, 19.64], [-3.66, -0.04, 19.56], [-9.11, 1.75, 19.66], [-10.93, 3.58, 19.57], [-10.9, -0.05, 22.02], [-9.11, 1.78, 22.25], [-10.92, 3.62, 22.06], [-9.14, 5.45, 22.24], [-7.29, 3.57, 6.76], [-5.47, 5.38, 6.57], [-7.29, 7.2, 6.76], [-5.47, 1.75, 6.57], [-5.47, 5.38, 9.19], [-7.29, 7.2, 9.27], [-5.47, 1.75, 9.19], [-7.29, 3.57, 9.27], [-7.29, 7.2, 11.85], [-5.47, 1.75, 11.85], [-7.29, 3.57, 11.85], [-5.47, 5.38, 11.85], [-5.47, 1.77, 14.42], [-7.29, 3.58, 14.42], [-5.47, 5.4, 14.42], [-7.29, 7.21, 14.42], [-7.29, 3.6, 16.99], [-5.47, 5.41, 16.99], [-7.29, 7.23, 16.99], [-5.47, 1.78, 16.99], [-5.48, 5.41, 19.66], [-7.31, 7.23, 19.57], [-5.48, 1.77, 19.64], [-7.3, 3.6, 19.56], [-7.27, -0.01, 22.06], [-5.49, 1.82, 22.24], [-7.33, 3.67, 22.02], [-5.49, 5.46, 22.25], [-3.65, 3.57, 6.76], [-12.76, -1.88, 6.57], [-14.59, -0.06, 6.76], [-1.82, 1.75, 6.57], [-12.76, -1.88, 9.19], [-14.58, -0.06, 9.27], [-1.82, 1.75, 9.19], [-3.65, 3.57, 9.27], [-14.58, -0.06, 11.85], [-1.82, 1.75, 11.85], [-3.65, 3.57, 11.85], [-12.76, -1.88, 11.85], [-1.82, 1.77, 14.42], [-3.65, 3.58, 14.42], [-12.76, -1.86, 14.42], [-14.58, -0.05, 14.42], [-3.65, 3.6, 16.99], [-12.76, -1.85, 16.99], [-14.58, -0.03, 16.99], [-1.82, 1.78, 16.99], [-12.76, -1.89, 19.65], [-14.58, -0.05, 19.56], [-1.84, 1.78, 19.66], [-3.66, 3.6, 19.58], [-3.68, 0.04, 22.02], [-1.85, 1.83, 22.25], [-3.69, 3.67, 22.08], [-12.75, -1.84, 22.26], [-10.94, -3.69, 6.76], [-9.12, -1.88, 6.57], [-10.94, -0.06, 6.76], [-9.12, -5.51, 6.57], [-9.12, -1.88, 9.19], [-10.94, -0.06, 9.27], [-9.12, -5.51, 9.19], [-10.94, -3.69, 9.27], [-10.94, -0.06, 11.85], [-9.12, -5.51, 11.85], [-10.94, -3.69, 11.85], [-9.12, -1.88, 11.85], [-9.12, -5.49, 14.42], [-10.94, -3.68, 14.42], [-9.12, -1.86, 14.42], [-10.94, -0.05, 14.42], [-10.94, -3.66, 16.99], [-9.12, -1.85, 16.99], [-10.94, -0.03, 16.99], [-9.12, -5.48, 16.99], [-9.09, -1.88, 19.64], [-10.93, -0.06, 19.55], [-9.12, -5.52, 19.66], [-10.93, -3.68, 19.56], [-0.04, 0.04, 22.08], [-9.11, -5.47, 22.26], [-10.91, -3.62, 22.04], [-9.08, -1.86, 22.23], [-12.68, -3.76, 45.21], [-9.86, -4.58, 44.05], [-14.33, 1.86, 42.9], [-9.81, -4.55, 40.81], [-14.29, 1.89, 39.7], [-12.69, -3.78, 38.56], [-14.27, 1.91, 36.45], [-12.67, -3.76, 35.32], [-9.86, -4.58, 34.18], [-12.65, -3.74, 32.07], [-9.84, -4.57, 30.94], [-14.32, 1.87, 29.8], [-9.81, -4.52, 27.71], [-0.88, 0.67, 26.55], [-12.66, -3.77, 25.42], [-7.81, -2.55, 45.21], [-12.29, 3.89, 44.05], [-9.47, 3.07, 42.9], [-12.25, 3.92, 40.81], [-9.43, 3.1, 39.7], [-7.83, -2.57, 38.56], [-9.41, 3.12, 36.45], [-7.81, -2.55, 35.32], [-12.29, 3.89, 34.18], [-7.79, -2.53, 32.07], [-12.27, 3.9, 30.94], [-9.46, 3.08, 29.8], [-12.25, 3.96, 27.71], [-14.3, 1.93, 26.56], [-7.85, -2.49, 25.43], [-2.95, -1.34, 45.21], [-7.43, 5.1, 44.05], [-4.61, 4.28, 42.9], [-7.38, 5.13, 40.81], [-4.57, 4.31, 39.7], [-2.97, -1.36, 38.56], [-4.55, 4.33, 36.45], [-2.95, -1.34, 35.32], [-7.42, 5.1, 34.18], [-2.93, -1.32, 32.07], [-7.41, 5.12, 30.94], [-4.58, 4.28, 29.8], [-7.35, 5.13, 27.71], [-9.43, 3.14, 26.56], [-2.94, -1.35, 25.44], [-16.32, -0.13, 45.21], [-13.5, -0.95, 44.05], [-10.69, -1.77, 42.9], [-13.46, -0.92, 40.81], [-10.65, -1.74, 39.7], [-16.34, -0.15, 38.56], [-10.62, -1.72, 36.45], [-16.32, -0.13, 35.32], [-13.5, -0.95, 34.18], [-16.3, -0.11, 32.07], [-13.48, -0.94, 30.94], [-10.67, -1.76, 29.8], [-13.45, -0.89, 27.71], [-4.53, 4.3, 26.55], [-16.31, -0.14, 25.42], [-11.46, 1.08, 45.21], [-8.64, 0.26, 44.05], [-5.83, -0.56, 42.9], [-8.6, 0.29, 40.81], [-5.78, -0.53, 39.7], [-11.48, 1.06, 38.56], [-5.76, -0.51, 36.45], [-11.46, 1.08, 35.32], [-8.64, 0.26, 34.18], [-11.43, 1.1, 32.07], [-8.62, 0.27, 30.94], [-5.81, -0.55, 29.8], [-8.61, 0.33, 27.71], [-10.65, -1.7, 26.56], [-11.5, 1.14, 25.43], [-6.6, 2.29, 45.21], [-3.78, 1.47, 44.05], [-0.96, 0.65, 42.9], [-3.74, 1.5, 40.81], [-0.92, 0.68, 39.7], [-6.61, 2.28, 38.56], [-0.9, 0.7, 36.45], [-6.59, 2.29, 35.32], [-3.78, 1.47, 34.18], [-6.57, 2.31, 32.07], [-3.76, 1.48, 30.94], [-0.94, 0.65, 29.8], [-3.7, 1.5, 27.71], [-5.79, -0.5, 26.56], [-6.58, 2.28, 25.44]], "largest_force_eV_per_A": 0.057}, "run_times": ["structure search with the learned potential PET-MAD and D3 (230 atoms): 242 s on 16 vCPUs (AMD EPYC).", "r²SCAN+rVV10 potentials and edges of a bulk crystal in our DFT code, 2 runs (3 to 4 atoms): 8 to 11 s each on 16 vCPUs (AMD EPYC).", "HSE06 band edges of a bulk crystal in our DFT code, 2 runs (3 to 4 atoms): 8 to 10 s each on 16 vCPUs (AMD EPYC, Intel Xeon).", "r²SCAN+rVV10 relaxation of a slab in our DFT code (230 atoms): 2,647 s on 60 vCPUs (Intel Xeon).", "r²SCAN+rVV10 single point of a slab in our DFT code (230 atoms): 601 s on 60 vCPUs (Intel Xeon).", "r²SCAN+rVV10 relaxation of a slab in our DFT code, 2 runs (90 to 140 atoms): 104 to 408 s each on 16 vCPUs (Intel Xeon).", "r²SCAN+rVV10 single point of a slab in our DFT code, 2 runs (90 to 140 atoms): 60 to 153 s each on 16 vCPUs (Intel Xeon)."]}